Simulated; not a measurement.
{"material": "Cmcm NiB(110) on P4/nmm SrTiN₂(001)", "family": "metals on semiconductors and insulators", "design": {"substrate": "SrTiN2", "film": "NiB", "fit": 1}, "method": "One abrupt interface between two stoichiometric slabs in vacuum, at 0 K, with the film strained to the substrate. Indices are on the axes of each space group's standard setting. Each crystal was relaxed beforehand in r²SCAN+rVV10 in VASP. The learned potential PET-MAD ranked its faces and endings, and with D3 chose the arrangement, and but for magnetic metals and some other magnets set the film's thinning and inner displacements and each slab's far face, which DFT holds as they are. r²SCAN+rVV10 in our DFT code (PAW, 480 eV, dipole correction) relaxed up to 6 Å on each side of the interface, and the same atoms of each slab alone, for up to three pairs of endings. The values are those of the pair with the highest work of separation less the cost of its two cuts, which is the potential's less what the bare slabs gain in DFT. That pair's bare film is then compared, by its shape, with a table, made once beforehand, of the substrates that this library's calculations relaxed for the same cut of its face. Here the most like of them lies clearly above the lowest in a cell that tiles this one, of those with no more paired anions. So the film is also started from that lowest slab, strained to fit, and relaxed and run in the same way as the search's. It ends 0.24 J/m² lower, so the work of separation, the film's bare levels and the dipole are that film's. Band edges are those of the unstrained bulk crystals in HSE06, plus any spin–orbit shift, lined up by the atoms' potentials in each slab's middle, and followed to the interface along any field there. The spin–orbit shifts of SrTiN₂ are from r²SCAN in VASP.", "check_against_measurements": {"summary": "The barriers were compared with published measurements on 249 pairs, whatever face was measured and with a pair's two barriers related by its measured gap, and were 0.45 eV off for electrons and 0.53 for holes (root mean square), with the largest misses on wide gaps. Their differences between two substrates under one metal beat predicting none, though for electrons only narrowly without the gaps of over 5 eV, but those between two metals on one substrate didn't: they were 0.44 eV off against 0.38, though 70% of those measured at 0.2 eV or more had the right sign. The works were compared with those of 62 pairs, mostly from liquid drops on ceramics or glass and then raised by 28% (the median by which the solid metals' calculated surface energies exceed their liquids' measured surface tensions), and were 0.76 J/m² too high on average, most of all on nitrides, SiC and diamond, and their differences were worse than predicting none (1.04 against 0.54 J/m²). The dipole is unchecked. Where two metals' barriers were calculated to differ by 0.65 eV or more, the measured difference was typically a third of that, so a ranking of metals is the calculation's, and may not hold in real contacts. The 25 electron barriers that were calculated at 0.6 eV or less, with 1.5 eV or more for holes, were 0.5 eV too low on average. About a fifth of the library was added after this comparison: most of its magnets, ordered alloys and semimetals, every crystal of over 24 atoms, and those with Pr, Nd or a noble gas. Eleven electron barriers with those metals, seven of them Cr's, were then 0.77 eV off, or 0.43 without Cr on BN, which was 2.2 eV too low. Three more were stopped unfinished.", "properties": {"electron barrier": {"bar": "missed, with an error in a change of substrate of 0.63 eV, against a bar of 0.40 and 1.31 for predicting no change", "least_change_taken_as_resolved": "0.65 eV"}, "hole barrier": {"bar": "missed, with an error in a change of substrate of 0.80 eV, against a bar of 0.40 and 1.71 for predicting no change", "least_change_taken_as_resolved": "0.8 eV"}}, "failed": {"a barrier's change between two metals on one substrate": "an error of 0.44 eV, against a bar of 0.40 and 0.38 for predicting no change", "work of separation": "an error in a change of 1.04 J/m², against a bar of 0.45 and 0.54 for predicting no change"}}, "known_limit": "Against measurements of liquid metals on crystals with a gap, this method's works of separation did worse than predicting no change. They are those of ideal, clean faces, and can be many times the measured ones, above all on diamond, SiC and nitrides.", "warnings": ["Nothing tests how far the two crystals would react in time, or whether this interface could be grown. Other faces, endings or oxygen contents can give very different values."], "caution": "Some of these results are doubtful; see the notes after them.", "substrate": {"formula": "SrTiN2", "space_group": "P4/nmm", "lattice_lengths_A": [3.877, 3.877, 7.692], "face": "(001)", "cells_in_the_ending": 1, "outer_planes_before_relaxing": "SrN, Ti at 1.9 Å, N₂ at 2.6 Å", "on_the_relaxed_bare_face": "each element's outermost atom lies at a depth of 0.0 Å for Sr, 0.1 Å for N and 1.9 Å for Ti", "hse06_gap_eV": 1.92, "r2scan_rvv10_gap_without_spin_orbit_coupling_eV": 1.15, "spin_orbit_coupling_included": true, "bare_ionisation_energy_eV": 3.2, "bare_electron_affinity_eV": 1.29}, "film": {"formula": "NiB", "space_group": "Cmcm", "lattice_lengths_A": [2.908, 7.304, 2.959], "face": "(110)", "cells_in_the_ending": 1, "outer_planes_before_relaxing": "Ni, B at 0.8 Å, B at 1.1 Å, Ni at 1.9 Å", "on_the_relaxed_bare_face": "each element's outermost atom lies at a depth of 0.0 Å for B and 0.2 Å for Ni", "note": "The lattice lengths are the unstrained crystal's, and the bare levels the strained film's.", "bare_work_function_eV": 4.92}, "fit": "4 cells of NiB(110) on 3 of SrTiN₂(001), with [1-10] along [100], in 45.1 Å² and 136 atoms; the film is strained by −1.4% and −1.7% in the plane and +1.9% along its normal", "values": {"electron_barrier_eV": 0.47, "hole_barrier_eV": 1.44, "work_of_separation_J_per_m2": 1.95, "shortest_distance_across_A": 1.93, "interface_dipole_eV": 3.16}, "standard_errors": {}, "definitions": {"electron_barrier_eV": "The substrate's conduction edge less the Fermi level.", "hole_barrier_eV": "The Fermi level less the substrate's valence edge.", "work_of_separation_J_per_m2": "The energy to part the interface into two relaxed slabs, with the film still strained.", "shortest_distance_across_A": "The shortest distance between an atom of the substrate and one of the film.", "interface_dipole_eV": "How far joining raises the film's levels against the substrate's, from where a common vacuum level puts them."}, "search": ["the learned potential PET-MAD, with D3's dispersion, relaxed 32 placings, and has a work of separation of 2.23 J/m² for this one, against its own bare slabs", "SrTiN₂ ends, before relaxing and in one cell of its face, in SrN, Ti at 1.9 Å, N₂ at 2.6 Å", "NiB ends, before relaxing and in one cell of its face, in Ni, B at 0.8 Å, B at 1.1 Å, Ni at 1.9 Å"], "other_endings": [], "bonding": "shortest distance across 1.93 Å (Ni–N, the film's atom first); contacts within 1.17 times their covalent radii and 0.7 Å of both atoms' shortest: Ni–N 6.7 per nm² at 1.93–1.97 Å, B–Sr 15.5 per nm² at 2.79–3.12 Å, Ni–Sr 4.4 per nm² at 2.94–3.03 Å", "structure": {"cell_A": [[3.877, 0.0, 0.0], [0.0, 11.631, 0.0], [0.0, 0.0, 46.08]], "symbols": "Sr N Ti N N Ti N Sr Sr N Ti N N Ti N Sr Sr N Ti N N Ti N Sr Sr N Ti N N Ti N Sr Sr N Ti N N Ti N Sr Sr N Ti N N Ti N Sr Sr N Ti N N Ti N Sr Sr N Ti N N Ti N Sr Sr N Ti N N Ti N Sr Ni B B Ni Ni B B Ni Ni B B Ni Ni B B Ni Ni B B Ni Ni B B Ni Ni B B Ni Ni B B Ni Ni B B Ni Ni B B Ni Ni B B Ni Ni B B Ni Ni B B Ni Ni B B Ni Ni B B Ni Ni B B Ni", "substrate_atoms": 72, "positions_from_the_learned_potential_A": [[0.01, 1.94, 6.9], [1.94, 0.0, 7.06], [1.94, 0.0, 8.87], [3.87, 0.0, 9.53], [1.93, 1.94, 9.53], [3.88, 1.94, 10.19], [0.0, 1.94, 12.02], [1.94, 0.0, 12.13], [0.0, 1.94, 14.62], [1.94, 0.0, 14.72], [1.94, 0.0, 16.55], [0.0, 0.0, 17.22], [1.94, 1.94, 17.22], [0.0, 1.94, 17.88], [0.0, 1.94, 19.71], [1.94, 0.0, 19.82], [0.0, 1.94, 22.31], [1.94, 0.0, 22.41], [1.94, 11.63, 24.23], [3.87, 0.01, 24.87], [1.93, 1.94, 24.89], [3.87, 1.94, 25.53], [0.0, 1.94, 27.33], [1.93, 0.1, 27.44], [0.01, 5.82, 6.9], [1.94, 3.88, 7.06], [1.94, 3.88, 8.87], [3.87, 3.88, 9.53], [1.93, 5.82, 9.53], [3.88, 5.82, 10.19], [0.0, 5.82, 12.02], [1.94, 3.88, 12.13], [0.0, 5.82, 14.62], [1.94, 3.88, 14.72], [1.94, 3.88, 16.55], [0.0, 3.88, 17.22], [1.94, 5.82, 17.22], [0.0, 5.82, 17.88], [0.0, 5.82, 19.71], [1.94, 3.88, 19.82], [0.0, 5.82, 22.31], [1.94, 3.88, 22.41], [1.94, 3.89, 24.23], [3.87, 3.88, 24.87], [1.94, 5.82, 24.92], [3.88, 5.79, 25.61], [0.01, 5.67, 27.42], [1.92, 3.78, 27.44], [0.01, 9.7, 6.9], [1.94, 7.75, 7.06], [1.94, 7.76, 8.87], [3.87, 7.76, 9.53], [1.93, 9.7, 9.53], [3.88, 9.69, 10.19], [0.0, 9.69, 12.02], [1.94, 7.75, 12.13], [0.0, 9.69, 14.62], [1.94, 7.75, 14.72], [1.94, 7.75, 16.55], [0.0, 7.75, 17.22], [1.94, 9.69, 17.22], [0.0, 9.69, 17.88], [0.0, 9.69, 19.71], [1.94, 7.75, 19.82], [0.0, 9.69, 22.31], [1.94, 7.75, 22.41], [1.94, 7.76, 24.26], [3.87, 7.76, 24.99], [1.94, 9.7, 24.92], [3.88, 9.72, 25.61], [0.01, 9.84, 27.42], [1.91, 7.75, 27.55], [1.65, 6.3, 39.18], [3.61, 6.3, 38.68], [2.66, 4.85, 38.4], [0.67, 4.85, 37.48], [2.63, 6.3, 36.67], [0.72, 6.3, 35.92], [3.65, 4.84, 35.55], [1.75, 4.85, 34.78], [3.69, 6.27, 33.99], [1.78, 6.27, 33.24], [0.85, 4.79, 32.83], [2.82, 4.78, 32.04], [0.87, 6.22, 31.37], [2.76, 6.31, 30.53], [1.86, 4.9, 30.05], [3.82, 5.16, 29.31], [1.65, 9.21, 39.18], [3.61, 9.21, 38.68], [2.66, 7.75, 38.4], [0.67, 7.75, 37.48], [2.63, 9.21, 36.67], [0.72, 9.21, 35.92], [3.65, 7.75, 35.55], [1.75, 7.76, 34.78], [3.69, 9.24, 33.99], [1.78, 9.24, 33.24], [0.84, 7.76, 32.87], [2.79, 7.76, 32.19], [0.87, 9.3, 31.37], [2.76, 9.21, 30.53], [1.81, 7.76, 30.31], [3.79, 7.76, 29.82], [1.65, 0.49, 39.18], [3.61, 0.49, 38.68], [2.66, 10.66, 38.4], [0.67, 10.66, 37.48], [2.63, 0.48, 36.67], [0.72, 0.48, 35.92], [3.65, 10.66, 35.55], [1.75, 10.67, 34.78], [3.69, 0.52, 33.95], [1.79, 0.53, 33.14], [0.85, 10.72, 32.83], [2.82, 10.74, 32.04], [0.88, 0.48, 31.09], [2.85, 0.44, 30.23], [1.87, 10.62, 30.05], [3.83, 10.36, 29.31], [1.65, 3.39, 39.18], [3.61, 3.39, 38.68], [2.66, 1.94, 38.4], [0.67, 1.94, 37.48], [2.63, 3.39, 36.67], [0.72, 3.39, 35.92], [3.65, 1.93, 35.55], [1.75, 1.94, 34.78], [3.69, 3.36, 33.95], [1.79, 3.36, 33.14], [0.84, 1.94, 32.72], [2.82, 1.94, 31.92], [0.88, 3.41, 31.09], [2.85, 3.45, 30.23], [1.88, 1.94, 29.95], [3.82, 1.95, 29.26]], "relaxed_positions_A": [[0.01, 1.94, 6.9], [1.94, 0.0, 7.06], [1.94, 0.0, 8.87], [3.87, 0.0, 9.53], [1.93, 1.94, 9.53], [3.88, 1.94, 10.19], [0.0, 1.94, 12.02], [1.94, 0.0, 12.13], [0.0, 1.94, 14.62], [1.94, 0.0, 14.72], [1.94, 0.0, 16.55], [0.0, 0.0, 17.22], [1.94, 1.94, 17.22], [0.0, 1.94, 17.88], [0.0, 1.94, 19.71], [1.94, 0.0, 19.82], [0.0, 1.94, 22.31], [1.94, 0.0, 22.41], [1.94, 11.63, 24.23], [3.88, -0.0, 24.87], [1.94, 1.94, 24.86], [3.89, 1.94, 25.52], [0.03, 1.94, 27.33], [1.93, 0.11, 27.46], [0.01, 5.82, 6.9], [1.94, 3.88, 7.06], [1.94, 3.88, 8.87], [3.87, 3.88, 9.53], [1.93, 5.82, 9.53], [3.88, 5.82, 10.19], [0.0, 5.82, 12.02], [1.94, 3.88, 12.13], [0.0, 5.82, 14.62], [1.94, 3.88, 14.72], [1.94, 3.88, 16.55], [0.0, 3.88, 17.22], [1.94, 5.82, 17.22], [0.0, 5.82, 17.88], [0.0, 5.82, 19.71], [1.94, 3.88, 19.82], [0.0, 5.82, 22.31], [1.94, 3.88, 22.41], [1.94, 3.88, 24.23], [3.88, 3.88, 24.86], [1.94, 5.81, 24.91], [3.88, 5.79, 25.6], [0.02, 5.67, 27.42], [1.93, 3.77, 27.46], [0.01, 9.7, 6.9], [1.94, 7.75, 7.06], [1.94, 7.76, 8.87], [3.87, 7.76, 9.53], [1.93, 9.7, 9.53], [3.88, 9.69, 10.19], [0.0, 9.69, 12.02], [1.94, 7.75, 12.13], [0.0, 9.69, 14.62], [1.94, 7.75, 14.72], [1.94, 7.75, 16.55], [0.0, 7.75, 17.22], [1.94, 9.69, 17.22], [0.0, 9.69, 17.88], [0.0, 9.69, 19.71], [1.94, 7.75, 19.82], [0.0, 9.69, 22.31], [1.94, 7.75, 22.41], [1.94, 7.75, 24.25], [3.88, 7.75, 24.97], [1.94, 9.7, 24.91], [3.88, 9.72, 25.6], [0.02, 9.84, 27.42], [1.91, 7.75, 27.53], [1.65, 6.3, 39.24], [3.61, 6.3, 38.74], [2.66, 4.85, 38.46], [0.67, 4.85, 37.55], [2.63, 6.3, 36.74], [0.72, 6.3, 35.98], [3.65, 4.84, 35.61], [1.75, 4.85, 34.84], [3.68, 6.27, 34.04], [1.77, 6.27, 33.27], [0.84, 4.8, 32.87], [2.81, 4.8, 32.09], [0.86, 6.23, 31.38], [2.75, 6.31, 30.53], [1.86, 4.89, 30.1], [3.82, 5.16, 29.32], [1.65, 9.21, 39.24], [3.61, 9.21, 38.74], [2.66, 7.76, 38.46], [0.67, 7.76, 37.55], [2.63, 9.21, 36.74], [0.72, 9.21, 35.98], [3.65, 7.75, 35.61], [1.75, 7.76, 34.84], [3.68, 9.24, 34.04], [1.77, 9.25, 33.27], [0.84, 7.76, 32.93], [2.8, 7.76, 32.22], [0.86, 9.28, 31.38], [2.75, 9.21, 30.53], [1.8, 7.76, 30.32], [3.78, 7.76, 29.8], [1.65, 0.49, 39.24], [3.61, 0.49, 38.74], [2.66, 10.66, 38.46], [0.67, 10.66, 37.55], [2.63, 0.49, 36.74], [0.72, 0.49, 35.98], [3.65, 10.66, 35.61], [1.75, 10.67, 34.84], [3.67, 0.52, 33.99], [1.77, 0.53, 33.18], [0.84, 10.72, 32.88], [2.81, 10.72, 32.09], [0.86, 0.48, 31.11], [2.83, 0.45, 30.25], [1.86, 10.62, 30.1], [3.82, 10.36, 29.32], [1.65, 3.4, 39.24], [3.61, 3.4, 38.74], [2.66, 1.94, 38.46], [0.67, 1.94, 37.55], [2.63, 3.39, 36.74], [0.72, 3.39, 35.98], [3.65, 1.94, 35.61], [1.75, 1.95, 34.84], [3.67, 3.36, 33.99], [1.77, 3.36, 33.18], [0.83, 1.94, 32.78], [2.82, 1.94, 31.99], [0.86, 3.4, 31.11], [2.83, 3.44, 30.25], [1.87, 1.94, 29.98], [3.8, 1.94, 29.26]], "largest_force_eV_per_A": 0.028}, "notes_on_the_results": {"warnings": ["Alone, the slab of NiB has rearranged, moving an atom of B by 1.3 Å. Its bare levels are that slab's, and the work is measured against it.", "The joined cell is the search's own, and wasn't started again from the lower bare film, so it may not be the lowest. A lower one would have a higher work, and could have another line-up and dipole.", "The comparison with measurements had each search's own bare slabs and joined cell, so it doesn't test a work that is found this way."]}, "run_times": ["structure search with the learned potential PET-MAD and D3 (136 atoms): 178 s on 16 vCPUs (AMD EPYC).", "r²SCAN+rVV10 potentials and edges of a bulk crystal in our DFT code (8 atoms): 14 s on 16 vCPUs (AMD EPYC).", "HSE06 band edges of a bulk crystal in our DFT code (8 atoms): 4 s on 16 vCPUs (AMD EPYC).", "r²SCAN+rVV10 relaxation of a slab in our DFT code, 3 runs (64 to 136 atoms): 49 to 321 s each on 16 vCPUs (AMD EPYC, Intel Xeon).", "r²SCAN+rVV10 single point of a slab in our DFT code, 3 runs (64 to 136 atoms): 62 to 298 s each on 16 vCPUs (AMD EPYC).", "r²SCAN+rVV10 relaxation of the film that starts from the table's slab in our DFT code (64 atoms): 78 s on 16 vCPUs (Intel Xeon).", "r²SCAN+rVV10 single point of the film that starts from the table's slab in our DFT code (64 atoms): 131 s on 16 vCPUs (Intel Xeon).", "HSE06 band edges of SrTiN₂, at listed points and over the zone, in our DFT code (8 atoms): 11 s on 16 vCPUs (AMD EPYC)."]}